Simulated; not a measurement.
{"property": "cleavage with guests", "host": "Al", "host_structure": "fcc", "plane": "(1 1 1)", "guest": "Pt on Al sites", "coverage": "3.63 per nm², which is 1 in 4 of the plane's own cells", "series": ["The cleavage of fcc Al on (1 1 1), with guests on Al sites, 1 in 4 cells", "The cleavage of fcc Al on (1 1 1), with Pt on Al sites"], "definition": "The guests lie in an ordered sheet at the cut. The work of separation is the energy to part the crystal at a cut, per unit area, and so is the sum of the two new faces' energies. The rigid one moves the two sides apart with no atom relaxed, and the traction is its slope with the opening. The relaxed work's change for each guest is the guest's energy on the new face less that in the crystal, which is the segregation energy in Rice and Wang's theory of embrittlement. A negative one weakens the crystal. The number of guests is fixed, as in a fast fracture, and every cell is neutral. The relaxed work takes them from their lowest form in the crystal to their lowest on a face, and the rigid one parts the crystal as it has relaxed around them. The rigid values are those of one cut. The cut one layer further along, or one that leaves the guests on the other half, can be weaker. Other defects of the same atoms in the crystal, such as an interstitial guest beside a vacancy, weren't searched, and may be lower. The z axis is the plane's normal, so a slab's upper face is (1 1 1).", "method": "r²SCAN in VASP 6.6.1 (a patched build), on 28 sites that are 16.1 Å thick, in a cell of 5.64 × 5.64 Å at 60°, with about 12.5 Å of vacuum once they're apart. The learned potential PET-MAD ranked the plane's cuts, of which r²SCAN's lowest was taken, and searched the clean faces for a reconstruction in this cell. It then relaxed the guest from the faces' outermost Al sites, and from each sort of Al site in the crystal, in 22 relaxations. r²SCAN relaxed the lowest forms, and every value and structure here is DFT's. In the crystal the plane's lattice and the cell's lean were held, and its height relaxed on the coarser mesh, so the traction at no opening isn't quite zero. Moments were tried with the guest in the crystal and on a face. Proposed forms in which a layer peels off, or a whole dense plane of a clean face slides onto other sites, were left out, since in a metastable crystal they begin another phase. The slab's middle, with 4 of its atoms, was held as in the crystal. The rest was relaxed on 48 k-points, and the energy is on 121 k-points, with Methfessel–Paxton smearing of 0.4 eV and, where its faces differ, a dipole correction. A relaxation had that only if the slab has a gap and its two vacuum levels differ by over 1 eV. The closed cell has the same points in the plane, and its cut was opened by lengthening its third vector, with fewer points along that as it opens, which can move the curve's tail by up to 3% of the work. All values are from plane waves to 600 eV and the PAW datasets Al and Pt_sv_GW. Stresses were corrected for the basis's Pulay stress. The clean cells were run without spin. PBEsol, RPBE and r²SCAN+rVV10 repeated the key energies, and the traction at r²SCAN's peak, as single points on its structures, strained to their own lattices, but for r²SCAN+rVV10, which is on r²SCAN's. The other functionals had the starting moments of r²SCAN's magnetic states, and tried no others. Bader's charges are from critic2. Neighbours are listed out to 3.44 Å, or to 1.22 times the nearest one's distance if that is more, and gaps are those on the k-mesh. There is no spin–orbit coupling, zero-point motion or temperature.", "known_errors": "On the cases calculated so far, the main method missed its check against published measurements, most of them taken from abstracts or at second hand: against solutes' measured enthalpies of segregation to elements' surfaces, the sign was right in 63 of 69. The size was off by 85% (0.33 eV) at the median of 30, and typically 1.7 times the measured one, and the order was right in 87% of the pairs whose measurements differ by over 30%. In a few tests, a finer k-mesh, a thicker slab or single points in a second code, our DFT code, moved a guest's change in the relaxed work by about 0.01 eV, or under 1% of its cell's work. A harder search of 9 random cases moved none by over 0.01 eV. Those forms are included, but a face, or a guest on a site, may have a lower one too. The changes in the rigid work and the traction depend far more on the guest's form, and on how it lies to the cut: with N in AlN, two equally low forms give the first as 0.0 and −1.0 eV. ", "change_in_the_relaxed_work_eV_per_guest": {"r2SCAN": -0.03, "PBEsol": 0.07, "RPBE": -0.02, "r2SCAN+rVV10": 0.03}, "agreement_on_that_change": "A method is within 0.03 eV of zero, so the sign is unsure. The methods span 0.1 eV, or 267% of their mean size.", "change_in_the_relaxed_work_percent": {"r2SCAN": -0.8, "PBEsol": 1.9, "RPBE": -0.7, "r2SCAN+rVV10": 0.7}, "change_in_the_rigid_work_eV_per_guest": {"r2SCAN": 0.18, "PBEsol": 0.3, "RPBE": 0.17, "r2SCAN+rVV10": 0.24}, "change_in_the_peak_traction_percent": {"r2SCAN": 10.0, "PBEsol": 15.3, "RPBE": 12.0, "r2SCAN+rVV10": 10.7}, "agreement_on_the_traction's_change": "The methods agree on the sign. They span 5.3 percentage points, or 44% of their mean size.", "relaxed_work_of_separation_J_per_m2": {"with_guests": {"r2SCAN": 1.874, "PBEsol": 1.992, "RPBE": 1.503, "r2SCAN+rVV10": 2.22}, "clean": {"r2SCAN": 1.89, "PBEsol": 1.954, "RPBE": 1.514, "r2SCAN+rVV10": 2.2}}, "peak_traction_GPa": {"with_guests": {"r2SCAN": 15.0, "PBEsol": 14.0, "RPBE": 12.1, "r2SCAN+rVV10": 15.5}, "clean": {"r2SCAN": 13.6, "PBEsol": 12.1, "RPBE": 10.8, "r2SCAN+rVV10": 14.0}}, "cut": {"bonds_broken_in_the_cell": "12 Al–Al of 2.82 Å", "outermost_atoms": "4 Al on both faces", "gap_between_its_atomic_planes_ang": 2.3}, "perfect_crystal_r2SCAN": {"space_group": "Fm-3m (225)", "conventional_cell_to_which_the_indices_refer": {"a_ang": 3.988}, "atoms": [{"element": "Al", "neighbours_ang": "12 Al at 2.820", "bader_charge_e": 0.0}]}, "guest_in_the_crystal_r2SCAN": {"distance_from_the_cut's_middle_ang": 1.11, "neighbours_ang": "6 Al at 2.760, 6 Al at 2.820", "bader_charge_e": -3.13, "expansion_along_the_normal_ang": -0.11, "starts_on_the_coarser_mesh": [{"start": "one of the search's", "ended": "as the one given"}], "structure": {"cell_ang": [[5.64, 0.0, 0.0], [2.82, 4.884, 0.0], [-2.82, -1.628, 16.004]], "atoms_ang": ["Al 1.410 0.814 1.144", "Al 2.826 1.632 3.390", "Al 4.230 2.442 5.707", "Al 5.638 3.255 8.007", "Al 7.050 4.070 10.302", "Al 8.460 4.884 12.633", "Al 2.820 3.257 1.085", "Al 4.230 4.064 3.390", "Al 5.638 4.886 5.711", "Al 7.050 5.701 8.007", "Al 8.466 6.509 10.328", "Al 9.870 7.327 12.633", "Al 11.280 8.141 14.861", "Al 4.230 0.814 1.085", "Al 5.634 1.632 3.390", "Al 7.050 2.439 5.711", "Al 8.463 3.255 8.007", "Al 9.870 4.077 10.328", "Al 11.281 4.884 12.633", "Al 12.690 5.699 14.861", "Al 5.640 3.257 1.085", "Al 7.050 4.070 3.416", "Al 8.463 4.886 5.711", "Al 9.870 5.699 8.011", "Al 11.274 6.509 10.328", "Al 12.690 7.327 12.574", "Al 14.100 8.141 14.861", "Pt 9.870 5.699 14.861"]}}, "guest_on_a_face_r2SCAN": {"face": "upper", "height_over_the_host's_outermost_atom_ang": -0.29, "neighbours_ang": "3 Al at 2.584, 6 Al at 2.835", "bader_charge_e": -2.77, "work_function_eV": {"upper_face": 4.17, "lower_face": 4.04}, "starts_on_the_coarser_mesh": [{"start": "one of the search's", "ended": "as the one given"}], "structure": {"cell_ang": [[5.64, 0.0, 0.0], [2.82, 4.884, 0.0], [0.0, 0.0, 26.3]], "atoms_ang": ["Al 1.408 0.822 6.206", "Al 2.818 1.633 8.535", "Al 4.229 2.445 10.838", "Al 5.639 3.256 13.158", "Al 7.049 4.068 15.445", "Al 8.443 4.869 17.777", "Al 2.820 3.263 6.212", "Al 4.229 4.076 8.535", "Al 5.639 4.887 10.847", "Al 7.049 5.699 13.158", "Al 8.466 6.505 15.484", "Al 9.869 7.338 17.775", "Al 11.293 8.121 20.059", "Al 4.229 0.823 6.212", "Al 5.639 1.633 8.535", "Al 7.049 2.445 10.847", "Al 8.459 3.256 13.158", "Al 9.869 4.075 15.484", "Al 11.294 4.869 17.777", "Al 12.689 5.704 20.061", "Al 5.637 3.263 6.212", "Al 7.049 4.076 8.533", "Al 8.458 4.887 10.847", "Al 9.869 5.699 13.158", "Al 11.272 6.505 15.484", "Al 12.689 7.320 17.709", "Al 14.084 8.121 20.059", "Pt 9.869 5.691 19.768"]}}, "clean_slab_r2SCAN": {"work_function_eV": 4.08, "largest_move_from_the_crystal's_sites_ang": 0.04}, "rigid_opening_with_guests_r2SCAN": {"columns": ["opening_ang", "energy_J_per_m2", "traction_GPa"], "rows": ["0 | 0.0 | -0.09", "0.25 | 0.183 | 12.4", "0.45 | 0.465 | 15.0", "0.65 | 0.76 | 14.0", "0.9 | 1.074 | 10.9", "1.4 | 1.482 | 5.89", "2.2 | 1.792 | 2.44", "apart | 1.994 | –"]}, "rigid_opening_clean_r2SCAN": {"columns": ["opening_ang", "energy_J_per_m2", "traction_GPa"], "rows": ["0 | 0.0 | 0.33", "0.25 | 0.172 | 11.3", "0.45 | 0.427 | 13.6", "0.65 | 0.695 | 12.9", "0.9 | 0.986 | 10.3", "1.4 | 1.387 | 5.84", "2.2 | 1.692 | 2.41", "apart | 1.893 | –"]}, "run_times": ["r²SCAN relaxation of the crystal, in VASP (1 atoms): 97 s on 16 vCPUs (AMD EPYC).", "a search of cuts and their faces on the learned potential PET-MAD (7 atoms): 77 s on 16 vCPUs (AMD EPYC).", "r²SCAN relaxation of a slab, in VASP (7 atoms): 46 s on 16 vCPUs (AMD EPYC).", "r²SCAN relaxation of a slab, from a shake, in VASP (7 atoms): 198 s on 16 vCPUs (AMD EPYC).", "a search of faces in a wider cell on the learned potential PET-MAD (28 atoms): 206 s on 16 vCPUs (AMD EPYC).", "r²SCAN relaxation of a slab, in VASP, 2 runs (28 atoms): 111 to 600 s each on 32 vCPUs (AMD EPYC).", "r²SCAN relaxation of a slab, from a shake, in VASP (28 atoms): 769 s on 32 vCPUs (AMD EPYC).", "a search of a guest's sites on the learned potential PET-MAD (28 atoms): 79 s on 16 vCPUs (AMD EPYC).", "r²SCAN single point of the closed cell, in VASP, 3 runs (28 atoms): 97 to 407 s each on 32 vCPUs (AMD EPYC, Intel Xeon).", "r²SCAN single point of a slab, in VASP, 4 runs (28 atoms): 180 to 1,165 s each on 32 vCPUs (AMD EPYC).", "r²SCAN single point of a partly opened cut, in VASP, 12 runs (28 atoms): 197 to 678 s each on 32 vCPUs (AMD EPYC, Intel Xeon).", "PBEsol relaxation of the crystal, in VASP (1 atoms): 20 s on 16 vCPUs (AMD EPYC).", "PBEsol single point of the closed cell, in VASP, 2 runs (28 atoms): 123 to 165 s each on 32 vCPUs (AMD EPYC).", "PBEsol single point of a slab, in VASP, 4 runs (28 atoms): 73 to 471 s each on 32 vCPUs (AMD EPYC, Intel Xeon).", "PBEsol single point of a partly opened cut, in VASP, 2 runs (28 atoms): 100 to 168 s each on 32 vCPUs (AMD EPYC).", "RPBE relaxation of the crystal, in VASP (1 atoms): 23 s on 16 vCPUs (AMD EPYC).", "RPBE single point of the closed cell, in VASP, 2 runs (28 atoms): 101 to 115 s each on 32 vCPUs (AMD EPYC).", "RPBE single point of a slab, in VASP, 4 runs (28 atoms): 60 to 568 s each on 32 vCPUs (AMD EPYC, Intel Xeon).", "RPBE single point of a partly opened cut, in VASP, 2 runs (28 atoms): 137 to 206 s each on 32 vCPUs (AMD EPYC).", "r²SCAN+rVV10 single point of the closed cell, in VASP, 2 runs (28 atoms): 144 to 254 s each on 32 vCPUs (AMD EPYC, Intel Xeon).", "r²SCAN+rVV10 single point of a slab, in VASP, 4 runs (28 atoms): 183 to 748 s each on 32 vCPUs (AMD EPYC, Intel Xeon).", "r²SCAN+rVV10 single point of a partly opened cut, in VASP, 2 runs (28 atoms): 382 to 610 s each on 32 vCPUs (AMD EPYC).", "r²SCAN trial of moments, in VASP, 2 runs (28 atoms): 306 to 1,414 s each on 32 vCPUs (AMD EPYC).", "r²SCAN relaxation of the crystal with its guest, in VASP (28 atoms): 286 s on 32 vCPUs (AMD EPYC)."]}